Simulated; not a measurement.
{"formula": "La3YAl8", "space_group": "R3m", "property": "orbital make-up of the electronic states", "method": {"name": "r²SCAN, with Löwdin's projections of the states", "program": "our DFT code", "known_error": "In our tests on 61 crystals, our DFT code and VASP agreed within 0.05 eV on a centre and 1 point on a share nine times in ten, but another choice of orbitals often changes a share by 10 to 60% of itself, and typically moves a centre by 0.1 eV, or by 0.3 for an early metal's d and 0.7 for a metal's p."}, "notes": ["Our DFT code projects the states on free atoms' orbitals, made orthogonal by Löwdin's method, and our own script averages over energy, so counts and shares are approximate.", "A shell's centre is the mean energy of the middle 80% of its filled states, over all its element's atoms, and its marks are the means around their 10% and 90% points. Its count includes its share of the bonds, so a formally empty shell has one too.", "Energies are from the Fermi level, and states are counted down to −12 eV, or −17 for La 5d, Y 4d and Al 3p. A shell may have gaps between its marks, so its centre is a mean and needn't be a level. Weight in a distant band can pull a mark far out, and the centre too.", "Densities of states are of both spins, and are converged to about 5%, except beside narrow peaks and in dips. Those at the Fermi level are averaged over about 0.1 eV, so beside a steep edge they take in its tail.", "The rest of the states lies in shells that aren't named, such as most elements' outer s, or in no orbital, as between the atoms. Most metals' empty p shells aren't projected on, so their neighbours' counts and shares take in part of that weight.", "The d shells of La and Y are wide enough to take in part of the neighbours' states, so their weight in the filled states and at the Fermi level can be too high.", "The f shell of La is empty in the free atom, so its count is mixed in from other states, and its weight in the filled states and at the Fermi level depends much on the projection."], "structure": {"cell": {"a": 5.701, "c": 27.966}, "sites": [["La", "3a", 0, 0, 0], ["La", "3a", 0, 0, 0.1241], ["La", "3a", 0, 0, 0.4981], ["Y", "3a", 0, 0, 0.6239], ["Al", "3a", 0, 0, 0.3112], ["Al", "3a", 0, 0, 0.812], ["Al", "9b", 0.166, 0.834, 0.8964], ["Al", "9b", 0.1673, 0.8327, 0.3932]], "relaxed_in": "r²SCAN", "starting_structure": "a guess, made by putting other elements into a known structure and scaling its cell"}, "values": {"filled_shells": {"La 5d": {"electrons_per_atom": 2.4, "centre_eV": -2.07, "lower_mark_eV": -5.4, "upper_mark_eV": -0.3}, "La 4f": {"electrons_per_atom": 0.2, "centre_eV": -1.35, "lower_mark_eV": -3.8, "upper_mark_eV": -0.2}, "Y 4d": {"electrons_per_atom": 2.1, "centre_eV": -1.85, "lower_mark_eV": -5.4, "upper_mark_eV": -0.2}, "Al 3p": {"electrons_per_atom": 2.1, "centre_eV": -2.88, "lower_mark_eV": -7.0, "upper_mark_eV": -0.6}}, "states_at_the_fermi_level_per_eV_per_atom": 0.67, "mean_states_per_eV_per_atom_in_ranges_from_the_fermi_level": {"−1.5 to 0 eV": 0.5, "−0.3 to 0 eV": 0.6, "0 to 0.3 eV": 0.44, "0 to 1.5 eV": 0.64}, "shares_at_the_fermi_level_percent": {"Al 3p": 42, "La 5d": 33, "Y 4d": 12, "La 4f": 4, "the rest": 9}, "states_at_the_fermi_level_per_eV_per_atom_of_its_element": {"La 5d": 0.9, "La 4f": 0.11, "Y 4d": 0.95, "Al 3p": 0.42}}, "ground_state": {"method": "r²SCAN", "program": "our DFT code", "energy_above_hull_meV_per_atom": 13, "magnetic_order": "none"}, "notes_on_the_results": {"notes": ["Within 1.5 eV of the Fermi level the density of states, per eV and atom and averaged over about 0.1 eV, is highest (1.00) at +1.45 eV. Within 1.5 eV of the Fermi level it is lowest (0.31) at +0.25 eV."]}, "run_times": {"this_property": ["Our DFT code, r²SCAN single point with density of states (12 atoms, 7×7×7 k-mesh, 14×14×14 k-mesh for the density of states): 37 s on 16 vCPUs (AMD EPYC)."]}}